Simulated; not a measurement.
{"formula": "Rb2TiHF7", "space_group": "P2_1/m", "property": "effective masses", "method": {"name": "r²SCAN without spin–orbit coupling or phonons, as the bare bands' conductivity masses, averaged over each edge's carriers at 300 K", "program": "The DFT code and BoltzTraP2 26.3.1"}, "notes": ["A carrier's mass is the harmonic mean over directions.", "The distance to the next band is the least at one k-point, among the states within 0.1 eV of the edge.", "A density-of-states mass gives the effective density of states at 300 K, and can lie under the conductivity mass where a band isn't parabolic.", "Values are capped at 50 mₑ. A heavier mass is only rough, and the interpolation's noise can make it far too light.", "Coordinates of k are in the reciprocal axes of the conventional cell.", "The remaining notes are on the crystal's structure and ground state.", "The gap of a halide in r²SCAN is typically 25 to 35% too narrow, by our tests."], "caution": "Some of these results are doubtful; see the notes after them.", "values": {"electron_mass_mₑ": "over 50", "electron_masses_by_direction_mₑ": {"normal to the bc plane": "over 50", "along b": "over 50", "along c": "over 50"}, "electron_density_of_states_mass_mₑ": 45, "effective_density_of_conduction_states_at_300_K_per_cm3": 7.5e+21, "conduction_bottom_at": "zone-boundary point k = (0.5, 0.5, 0)", "distance_to_the_next_conduction_band_eV": 0.0, "hole_mass_mₑ": 32, "hole_masses_by_direction_mₑ": {"along b": 12, "at 4° from a": "over 50", "at 4° from the normal to the ab plane": "over 50"}, "hole_density_of_states_mass_mₑ": 26, "effective_density_of_valence_states_at_300_K_per_cm3": 3.4e+21, "valence_top_at": "Γ", "distance_to_the_next_valence_band_eV": 0.0}, "structure": {"cell": {"a": 6.512, "b": 6.108, "c": 9.057, "beta": 99.97}, "sites": [["Rb", "2e", 0.1771, 0.25, 0.1613], ["Rb", "2e", 0.7681, 0.25, 0.5117], ["Ti", "2e", 0.3076, 0.25, 0.7135], ["H", "2e", 0.6482, 0.25, 0.9485], ["F", "2e", 0.2187, 0.25, 0.5048], ["F", "2e", 0.4136, 0.25, 0.9232], ["F", "2e", 0.7966, 0.25, 0.9506], ["F", "4f", 0.1104, 0.0352, 0.73], ["F", "4f", 0.4971, 0.5335, 0.3109]], "relaxed_in": "r²SCAN", "starting_structure": "a guess, made by putting other elements into another crystal's structure, and relaxing or resizing it with learned potentials"}, "ground_state": {"method": "r²SCAN", "program": "dft", "energy_above_hull_meV_per_atom": 1, "magnetic_order": "none"}, "notes_on_the_results": {"notes": ["The conduction band comes within 0.02 eV of its bottom at the zone-boundary point k = (0, 0, 0.5) too.", "Electrons, whose edge lies at the zone-boundary point k = (0.5, 0.5, 0): 93 mₑ normal to the bc plane, 100 along b and 400 along c, with a harmonic mean of 130. Their band comes within 0.02 eV of that edge at the zone-boundary point k = (0, 0, 0.5), where the gap counts as direct. Their density-of-states mass, with all bands and valleys, is 44.9 mₑ. Two bands meet at the edge, to within 5 meV.", "The valence band comes within 0.02 eV of its top at the zone-boundary point k = (0, 0, 0.5) too.", "Holes, whose edge lies at Γ: 12.4 mₑ along b, 81 at 4° from a and 450 at 4° from the normal to the ab plane, with a harmonic mean of 31.6. Their band comes within 0.02 eV of that edge at the zone-boundary point k = (0, 0, 0.5), where the gap counts as direct. Their density-of-states mass, with all bands and valleys, is 26.1 mₑ. At the edge's own wavevector, the next band lies 0.02 eV lower. Among the states within 0.1 eV of the edge, that vertical distance falls to zero."], "on_the_method": {"known_error": "We have no test on bands as narrow as its electrons' and holes', whose masses depend strongly on the functional, and whose real carriers often hop as small polarons."}}, "run_times": {"this_property": ["r²SCAN single point with band energies, 4 runs (22 atoms, 36 k-points): from 17 s (bands at 53 k-points) to 61 s (bands at 320 k-points) on 16 vCPUs (Intel Xeon), summing to 2.2 min.", "r²SCAN single point with band energies (22 atoms, 36 k-points, bands at 2 k-points): 24 s on 4 vCPUs (Intel Xeon).", "BoltzTraP2, band interpolation and Boltzmann transport (22 atoms, 17 bands, 139 irreducible k-points): 6 s on 4 vCPUs (AMD EPYC).", "Together these used 37 vCPU-minutes."]}}